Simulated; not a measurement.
{"formula": "Ba2La2Si4O13", "space_group": "P-1", "property": "orbital make-up of the electronic states", "method": {"name": "r²SCAN, with Löwdin's projections of the states", "program": "our DFT code", "known_error": "In our tests on 61 crystals, our DFT code and VASP agreed within 0.05 eV on a centre and 1 point on a share nine times in ten, but another choice of orbitals often changes a share by 10 to 60% of itself, and typically moves a centre by 0.1 eV, or by 0.3 for an early metal's d and 0.7 for a metal's p."}, "notes": ["Our DFT code projects the states on free atoms' orbitals, made orthogonal by Löwdin's method, and our own script averages over energy, so counts and shares are approximate.", "A shell's centre is the mean energy of the middle 80% of its filled states, over all its element's atoms, and its marks are the means around their 10% and 90% points. Its count includes its share of the bonds, so a formally empty shell has one too.", "What a shell has below the lowest energy that is counted, as in the 2s bands of N, O and F, is left out, so its count can be short.", "Energies are from the valence-band top, and states are counted down to −12 eV, or −17 for Ba 5p. A shell may have gaps between its marks, so its centre is a mean and needn't be a level. Weight in a distant band can pull a mark far out, and the centre too.", "The shares of the highest filled and the lowest empty state are means over any states that are degenerate with them. Those within 0.3 eV can differ, since a flatter band nearby can outweigh that state.", "The rest of the states lies in shells that aren't named, such as most elements' outer s, or in no orbital, as between the atoms. Most metals' empty p shells aren't projected on, so their neighbours' counts and shares take in part of that weight.", "The empty d shell of Ba is projected on for the shares, and not for the counts.", "The d shells of Ba and La are wide enough to take in part of the neighbours' states, so their weight in the filled states can be too high.", "The f shell of La is empty in the free atom, so its count is mixed in from other states, and its weight in the filled states depends much on the projection.", "r²SCAN puts the empty f levels of La too low, so their share of the lowest empty states can be too high.", "These states are calculated without spin–orbit coupling, which would split Ba 5p.", "The remaining notes are on the crystal's structure and ground state.", "The gap in r²SCAN is typically 20 to 30% too narrow, by our tests."], "values": {"filled_shells": {"Ba 5p": {"electrons_per_atom": 5.9, "centre_eV": -10.37, "lower_mark_eV": -10.6, "upper_mark_eV": -9.5}, "La 5d": {"electrons_per_atom": 1.1, "centre_eV": -2.46, "lower_mark_eV": -4.5, "upper_mark_eV": -0.8}, "La 4f": {"electrons_per_atom": 0.2, "centre_eV": -1.48, "lower_mark_eV": -3.8, "upper_mark_eV": -0.4}, "Si 3p": {"electrons_per_atom": 0.9, "centre_eV": -3.94, "lower_mark_eV": -6.8, "upper_mark_eV": -1.8}, "O 2p": {"electrons_per_atom": 5.1, "centre_eV": -2.15, "lower_mark_eV": -5.1, "upper_mark_eV": -0.5}}, "shares_within_0.3_eV_of_the_valence_band_top_percent": {"O 2p": 94, "La 5d": 1, "Ba 5d": 1, "La 4f": 1, "Si 3p": 1, "the rest": 2}, "shares_within_0.3_eV_of_the_conduction_band_bottom_percent": {"La 4f": 94, "La 5d": 2, "Ba 5d": 1, "O 2p": 1, "the rest": 1}, "shares_of_the_highest_filled_state_percent": {"O 2p": 95, "La 5d": 1, "Si 3p": 1, "Ba 5d": 1, "the rest": 2}, "shares_of_the_lowest_empty_state_percent": {"La 4f": 90, "La 5d": 4, "Ba 5d": 3, "O 2p": 1, "the rest": 1}}, "structure": {"cell": {"a": 6.737, "b": 8.986, "c": 10.232, "alpha": 86.69, "beta": 73.51, "gamma": 86.55}, "sites": [["Ba", "2i", 0.2231, 0.3326, 0.0573], ["Ba", "2i", 0.2442, 0.172, 0.4222], ["La", "2i", 0.1883, 0.8906, 0.1039], ["La", "2i", 0.3087, 0.6218, 0.3989], ["Si", "2i", 0.1118, 0.4316, 0.6753], ["Si", "2i", 0.1986, 0.8773, 0.6563], ["Si", "2i", 0.3214, 0.6138, 0.8221], ["Si", "2i", 0.3933, 0.0599, 0.8129], ["O", "2i", 0.0164, 0.43, 0.3771], ["O", "2i", 0.0247, 0.7151, 0.2982], ["O", "2i", 0.0277, 0.1092, 0.2387], ["O", "2i", 0.1597, 0.4807, 0.8169], ["O", "2i", 0.1717, 0.0885, 0.9255], ["O", "2i", 0.193, 0.8739, 0.5009], ["O", "2i", 0.2094, 0.6818, 0.9666], ["O", "2i", 0.3341, 0.4021, 0.5621], ["O", "2i", 0.3314, 0.726, 0.6871], ["O", "2i", 0.3468, 0.0152, 0.6679], ["O", "2i", 0.4489, 0.4567, 0.1999], ["O", "2i", 0.4749, 0.0762, 0.1344], ["O", "2i", 0.4726, 0.7927, 0.2081]], "relaxed_in": "r²SCAN", "starting_structure": "a guess, made by putting other elements into another crystal's structure, and relaxing or resizing it with learned potentials"}, "ground_state": {"method": "r²SCAN", "program": "our DFT code", "energy_above_hull_meV_per_atom": 0, "magnetic_order": "none"}, "notes_on_the_results": {"notes": ["The highest energy at which Ba 5p holds most of the states is −10.20 eV, and the next band begins 2.40 eV above that."]}, "run_times": {"this_property": ["Our DFT code, r²SCAN single point with density of states, 2 runs (42 atoms, 36 k-points, 378-point k-mesh for the density of states): 2.9 to 3.6 min each on 16 vCPUs (AMD EPYC).", "Of these, the runs added for the analysis of the shells (methods run: r²SCAN) used 46 vCPU-minutes.", "Of these, the runs added for the analysis of the band edges (methods run: r²SCAN) used 58 vCPU-minutes.", "A calculation may also rest on runs that weren't added for it."]}}